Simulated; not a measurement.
{"material": "Pnnm CaBr₂(010) on F-43m ScPdSb(110)", "family": "junctions of semiconductors and insulators", "design": {"substrate": "ScPdSb", "film": "CaBr2", "fit": 1}, "method": "One abrupt interface between two stoichiometric slabs in vacuum, at 0 K, with the film strained to the substrate. Indices are on the axes of each space group's standard setting. Each crystal was relaxed beforehand in r²SCAN+rVV10 in VASP. The learned potential PET-MAD ranked its faces and endings, and with D3 chose the arrangement, and but for magnetic metals and some other magnets set the film's thinning and inner displacements and each slab's far face, which DFT holds as they are. r²SCAN+rVV10 in our DFT code (PAW, 480 eV, dipole correction) relaxed up to 6 Å on each side of the interface, and the same atoms of each slab alone, for up to three pairs of endings. The values are those of the pair with the highest work of separation less the cost of its two cuts, which is the potential's less what the bare slabs gain in DFT. Band edges are those of the unstrained bulk crystals in HSE06, plus any spin–orbit shift from r²SCAN in VASP, lined up by the atoms' potentials in each slab's middle, and followed to the interface along any field there.", "check_against_measurements": {"summary": "The valence offsets were compared with published measurements on 103 pairs, whatever face was measured, and the conduction offsets on 40, many of them derived from measured gaps. They were 0.91 and 0.93 eV off (root mean square). Half of the valence offsets were within 0.38 eV, but 19 missed by over 1 eV, and the worst by 3.9 eV. Sorted afterwards, those with a face that is said to be made neutral by a partly filled plane, or with a warning of a field, did no better than predicting no change, and those with a gap of over 6 eV were about 1.2 eV off. The work and the dipole are unchecked. About a fifth of the library was added after this comparison: most of its magnets, ordered alloys and semimetals, every crystal of over 24 atoms, and those with Pr, Nd or a noble gas.", "properties": {"valence offset": {"bar": "missed, with a mean error in a change of 0.92 eV, against a bar of 0.35 and 1.76 for predicting no change", "least_change_taken_as_resolved": "0.95 eV"}, "conduction offset": {"bar": "missed, with a mean error in a change of 0.70 eV, against a bar of 0.35 and 1.42 for predicting no change", "least_change_taken_as_resolved": "0.95 eV"}}}, "known_limit": "Our DFT code often warns that a k-mesh, which is shifted off Γ, lacks the crystal's symmetry. For 107 bulk crystals with that warning, the HSE06 gaps were within 0.1 eV of VASP's. Its effect on the slabs is untested.", "warnings": ["Nothing tests how far the two crystals would react in time, or whether this interface could be grown. Other faces, endings or oxygen contents can give very different values."], "substrate": {"formula": "ScPdSb", "space_group": "F-43m", "lattice_lengths_A": [6.328, 6.328, 6.328], "face": "(110)", "cells_in_the_ending": 1, "outer_planes_before_relaxing": "ScPdSb, ScPdSb at 2.2 Å", "on_the_relaxed_bare_face": "each element's outermost atom lies at a depth of 0.0 Å for Sb, 0.3 Å for Sc and 0.3 Å for Pd", "hse06_gap_eV": 0.4, "r2scan_rvv10_gap_without_spin_orbit_coupling_eV": 0.33, "spin_orbit_coupling_included": true, "bare_ionisation_energy_eV": 3.99, "bare_electron_affinity_eV": 3.59}, "film": {"formula": "CaBr2", "space_group": "Pnnm", "lattice_lengths_A": [6.596, 6.896, 4.333], "face": "(010)", "cells_in_the_ending": 1, "outer_planes_before_relaxing": "Br, Ca at 1.2 Å, Br at 2.4 Å", "on_the_relaxed_bare_face": "each element's outermost atom lies at a depth of 0.0 Å for Br and 1.3 Å for Ca", "note": "The lattice lengths are the unstrained crystal's, and the bare levels the strained film's.", "hse06_gap_eV": 5.89, "r2scan_rvv10_gap_without_spin_orbit_coupling_eV": 5.06, "spin_orbit_coupling_included": true, "bare_ionisation_energy_eV": 8.09, "bare_electron_affinity_eV": 2.21}, "fit": "1 cell of CaBr₂(010) on 1 of ScPdSb(110), with [001] along [1-10], in 28.3 Å² and 48 atoms; the film is strained by +3.3% and −4.1% in the plane and +0.9% along its normal", "values": {"valence_offset_eV": -4.13, "conduction_offset_eV": 1.35, "work_of_separation_J_per_m2": 0.94, "shortest_distance_across_A": 2.87, "interface_dipole_eV": -0.03, "alignment": "straddling (type I), with the lower conduction edge in ScPdSb and the higher valence edge in ScPdSb"}, "standard_errors": {}, "definitions": {"valence_offset_eV": "The film's valence edge less the substrate's.", "conduction_offset_eV": "The film's conduction edge less the substrate's.", "work_of_separation_J_per_m2": "The energy to part the interface into two relaxed slabs, with the film still strained.", "shortest_distance_across_A": "The shortest distance between an atom of the substrate and one of the film.", "interface_dipole_eV": "How far joining raises the film's levels against the substrate's, from where a common vacuum level puts them."}, "search": ["the learned potential PET-MAD, with D3's dispersion, relaxed 32 placings, and has a work of separation of 1.00 J/m² for this one", "ScPdSb ends, before relaxing and in one cell of its face, in ScPdSb, ScPdSb at 2.2 Å", "CaBr₂ ends, before relaxing and in one cell of its face, in Br, Ca at 1.2 Å, Br at 2.4 Å"], "other_endings": [], "bonding": "shortest distance across 2.87 Å (Br–Pd, the film's atom first); contacts within 1.17 times their covalent radii and 0.7 Å of both atoms' shortest: Br–Pd 3.5 per nm² at 2.87 Å, Br–Sc 7.1 per nm² at 3.05–3.07 Å, Ca–Sb 3.5 per nm² at 3.11 Å, Ca–Sc 3.5 per nm² at 3.73 Å", "structure": {"cell_A": [[4.475, 0.0, 0.0], [0.0, 6.328, 0.0], [0.0, 0.0, 56.0]], "symbols": "Sc Pd Sb Sc Pd Sb Sc Pd Sb Sc Pd Sb Sc Pd Sb Sc Pd Sb Sc Pd Sb Sc Pd Sb Sc Pd Sb Sc Pd Sb Br Ca Br Br Ca Br Br Ca Br Br Ca Br Br Ca Br Br Ca Br", "substrate_atoms": 30, "positions_from_the_learned_potential_A": [[2.24, 3.11, 7.38], [0.01, 1.5, 7.36], [2.25, 6.23, 7.09], [0.0, 6.32, 9.45], [2.24, 4.74, 9.52], [0.0, 3.17, 9.48], [2.24, 3.16, 11.72], [0.0, 1.58, 11.72], [2.24, 0.0, 11.72], [0.0, 0.0, 13.96], [2.24, 4.75, 13.96], [0.0, 3.16, 13.96], [2.24, 3.16, 16.2], [0.0, 1.58, 16.2], [2.24, 0.0, 16.2], [0.0, 0.0, 18.43], [2.24, 4.75, 18.43], [0.0, 3.16, 18.43], [2.24, 3.16, 20.67], [0.0, 1.58, 20.67], [2.24, 0.0, 20.67], [4.47, 6.32, 22.88], [2.23, 4.74, 22.9], [4.47, 3.17, 22.89], [2.24, 3.15, 25.14], [4.47, 1.57, 25.11], [2.23, 0.01, 25.1], [4.47, 6.31, 27.28], [2.24, 4.68, 27.23], [4.47, 3.14, 27.39], [4.45, 4.02, 48.91], [2.22, 5.12, 47.55], [4.45, 0.47, 46.55], [2.21, 3.57, 45.19], [4.45, 2.02, 44.14], [2.21, 0.6, 42.96], [4.45, 3.77, 41.87], [2.21, 5.19, 40.67], [4.45, 0.29, 39.48], [2.21, 3.45, 38.38], [4.45, 2.03, 37.19], [2.21, 0.6, 36.0], [4.45, 3.77, 34.91], [2.22, 5.19, 33.78], [4.45, 0.29, 32.54], [2.22, 3.5, 31.41], [4.46, 2.11, 30.35], [2.23, 0.25, 29.27]], "relaxed_positions_A": [[2.24, 3.11, 7.38], [0.01, 1.5, 7.36], [2.25, 6.23, 7.09], [0.0, 6.32, 9.45], [2.24, 4.74, 9.52], [0.0, 3.17, 9.48], [2.24, 3.16, 11.72], [0.0, 1.58, 11.72], [2.24, 0.0, 11.72], [0.0, 0.0, 13.96], [2.24, 4.75, 13.96], [0.0, 3.16, 13.96], [2.24, 3.16, 16.2], [0.0, 1.58, 16.2], [2.24, 0.0, 16.2], [0.0, 0.0, 18.43], [2.24, 4.75, 18.43], [0.0, 3.16, 18.43], [2.24, 3.16, 20.67], [0.0, 1.58, 20.67], [2.24, 0.0, 20.67], [4.47, 6.32, 22.89], [2.24, 4.75, 22.9], [4.47, 3.16, 22.9], [2.24, 3.16, 25.15], [4.47, 1.55, 25.12], [2.24, 0.01, 25.11], [4.47, 6.3, 27.29], [2.24, 4.7, 27.2], [4.47, 3.11, 27.42], [4.46, 4.03, 48.98], [2.22, 5.13, 47.63], [4.46, 0.48, 46.62], [2.22, 3.58, 45.26], [4.45, 2.03, 44.22], [2.22, 0.61, 43.04], [4.46, 3.78, 41.95], [2.22, 5.2, 40.75], [4.45, 0.3, 39.56], [2.21, 3.46, 38.46], [4.45, 2.04, 37.27], [2.22, 0.61, 36.08], [4.46, 3.78, 34.99], [2.22, 5.21, 33.81], [4.46, 0.34, 32.66], [2.22, 3.47, 31.52], [4.46, 2.1, 30.37], [2.22, 0.24, 29.37]], "largest_force_eV_per_A": 0.026}, "run_times": ["structure search with the learned potential PET-MAD and D3 (48 atoms): 114 s on 16 vCPUs (Intel Xeon).", "r²SCAN+rVV10 potentials and edges of a bulk crystal in our DFT code, 2 runs (3 to 6 atoms): 4 to 10 s each on 16 vCPUs (AMD EPYC, Intel Xeon).", "HSE06 band edges of a bulk crystal in our DFT code, 2 runs (3 to 6 atoms): 7 to 9 s each on 16 vCPUs (AMD EPYC).", "r²SCAN+rVV10 relaxation of a slab in our DFT code, 3 runs (18 to 48 atoms): 22 to 170 s each on 16 vCPUs (AMD EPYC).", "r²SCAN+rVV10 single point of a slab in our DFT code, 3 runs (18 to 48 atoms): 9 to 127 s each on 16 vCPUs (AMD EPYC, Intel Xeon)."]}